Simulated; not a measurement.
{"material": "Fd-3m Ag₂MoO₄(110) on F-43m ZnS(110)", "family": "junctions of semiconductors and insulators", "design": {"substrate": "ZnS", "film": "Ag2MoO4", "fit": 1}, "method": "One abrupt interface between two stoichiometric slabs in vacuum, at 0 K, with the film strained to the substrate. Indices are on the axes of each space group's standard setting. Each crystal was relaxed beforehand in r²SCAN+rVV10 in VASP. The learned potential PET-MAD ranked its faces and endings, and with D3 chose the arrangement, and but for magnetic metals and some other magnets set the film's thinning and inner displacements and each slab's far face, which DFT holds as they are. r²SCAN+rVV10 in our DFT code (PAW, 480 eV, dipole correction) relaxed up to 6 Å on each side of the interface, and the same atoms of each slab alone, for up to three pairs of endings. The values are those of the pair with the highest work of separation less the cost of its two cuts, which is the potential's less what the bare slabs gain in DFT. Band edges are those of the unstrained bulk crystals in HSE06, plus any spin–orbit shift from r²SCAN in VASP, lined up by the atoms' potentials in each slab's middle, and followed to the interface along any field there.", "check_against_measurements": {"summary": "The valence offsets were compared with published measurements on 103 pairs, whatever face was measured, and the conduction offsets on 40, many of them derived from measured gaps. They were 0.91 and 0.93 eV off (root mean square). Half of the valence offsets were within 0.38 eV, but 19 missed by over 1 eV, and the worst by 3.9 eV. Sorted afterwards, those with a face that is said to be made neutral by a partly filled plane, or with a warning of a field, did no better than predicting no change, and those with a gap of over 6 eV were about 1.2 eV off. The work and the dipole are unchecked. About a fifth of the library was added after this comparison: most of its magnets, ordered alloys and semimetals, every crystal of over 24 atoms, and those with Pr, Nd or a noble gas.", "properties": {"valence offset": {"bar": "missed, with a mean error in a change of 0.92 eV, against a bar of 0.35 and 1.76 for predicting no change", "least_change_taken_as_resolved": "0.95 eV"}, "conduction offset": {"bar": "missed, with a mean error in a change of 0.70 eV, against a bar of 0.35 and 1.42 for predicting no change", "least_change_taken_as_resolved": "0.95 eV"}}}, "known_limit": "Our DFT code often warns that a k-mesh, which is shifted off Γ, lacks the crystal's symmetry. For 107 bulk crystals with that warning, the HSE06 gaps were within 0.1 eV of VASP's. Its effect on the slabs is untested.", "warnings": ["Nothing tests how far the two crystals would react in time, or whether this interface could be grown. Other faces, endings or oxygen contents can give very different values."], "caution": "Some of these results are doubtful; see the notes after them.", "substrate": {"formula": "ZnS", "space_group": "F-43m", "lattice_lengths_A": [5.37, 5.37, 5.37], "face": "(110)", "cells_in_the_ending": 1, "outer_planes_before_relaxing": "ZnS, ZnS at 1.9 Å", "on_the_relaxed_bare_face": "each element's outermost atom lies at a depth of 0.0 Å for S and 0.6 Å for Zn", "hse06_gap_eV": 3.4, "r2scan_rvv10_gap_without_spin_orbit_coupling_eV": 2.7, "spin_orbit_coupling_included": true, "bare_ionisation_energy_eV": 6.79, "bare_electron_affinity_eV": 3.39}, "film": {"formula": "Ag2MoO4", "space_group": "Fd-3m", "lattice_lengths_A": [9.24, 9.24, 9.24], "face": "(110)", "cells_in_the_ending": 1, "outer_planes_before_relaxing": "AgO₂, Ag₂Mo₂O₄ at 1.6 Å (the cut goes through a plane of Ag₂O₄, and leaves it partly filled, with AgO₂)", "on_the_relaxed_bare_face": "each element's outermost atom lies at a depth of 0.0 Å for O, 0.3 Å for Ag and 1.2 Å for Mo", "note": "The lattice lengths are the unstrained crystal's, and the bare levels the strained film's.", "hse06_gap_eV": 3.5, "r2scan_rvv10_gap_without_spin_orbit_coupling_eV": 2.34, "spin_orbit_coupling_included": true, "bare_ionisation_energy_eV": 7.01, "bare_electron_affinity_eV": 3.52}, "fit": "1 cell of Ag₂MoO₄(110) on 3 of ZnS(110), with [1-10] along [1-1-2], in 61.2 Å² and 144 atoms; the film is strained by +0.7% and +0.7% in the plane and −0.7% along its normal", "values": {"valence_offset_eV": -0.63, "conduction_offset_eV": -0.54, "work_of_separation_J_per_m2": 0.82, "shortest_distance_across_A": 1.98, "interface_dipole_eV": -0.41, "alignment": "staggered (type II), with the lower conduction edge in Ag₂MoO₄ and the higher valence edge in ZnS"}, "standard_errors": {}, "definitions": {"valence_offset_eV": "The film's valence edge less the substrate's.", "conduction_offset_eV": "The film's conduction edge less the substrate's.", "work_of_separation_J_per_m2": "The energy to part the interface into two relaxed slabs, with the film still strained.", "shortest_distance_across_A": "The shortest distance between an atom of the substrate and one of the film.", "interface_dipole_eV": "How far joining raises the film's levels against the substrate's, from where a common vacuum level puts them."}, "search": ["the learned potential PET-MAD, with D3's dispersion, relaxed 32 placings, and has a work of separation of 0.79 J/m² for this one", "ZnS ends, before relaxing and in one cell of its face, in ZnS, ZnS at 1.9 Å", "Ag₂MoO₄ ends, before relaxing and in one cell of its face, in AgO₂, Ag₂Mo₂O₄ at 1.6 Å (the cut goes through a plane of Ag₂O₄, and leaves it partly filled, with AgO₂)"], "other_endings": [], "bonding": "shortest distance across 1.98 Å (O–Zn, the film's atom first); contacts within 1.17 times their covalent radii and 0.7 Å of both atoms' shortest: O–Zn 3.3 per nm² at 1.98–1.99 Å, Ag–S 3.3 per nm² at 2.38–2.54 Å", "structure": {"cell_A": [[3.798, 5.37, 0.0], [-7.595, 5.37, 0.0], [0.0, 0.0, 51.2]], "symbols": "Zn S Zn S Zn S Zn S Zn S Zn S Zn S Zn S Zn S Zn S Zn S Zn S Zn S Zn S Zn S Zn S Zn S Zn S Zn S Zn S Zn S Zn S Zn S Zn S Zn S Zn S Zn S Zn S Zn S Zn S Ag O O Ag Ag Mo Mo O O O O O O Ag Ag O O Ag Ag Mo Mo O O O O O O Ag Ag O O Ag Ag Mo Mo O O O O O O Ag Ag O O Ag Ag Mo Mo O O O O O O Ag Ag O O Ag Ag Mo Mo O O O O O O Ag Ag O O Ag Ag Mo Mo O O O O O O Ag", "substrate_atoms": 60, "positions_from_the_learned_potential_A": [[-1.9, 8.44, 7.09], [-3.8, 4.12, 6.53], [-3.8, 5.37, 8.47], [-1.9, 6.71, 8.57], [-1.9, 8.07, 10.47], [-3.8, 9.42, 10.42], [-3.8, 5.37, 12.34], [-1.9, 6.71, 12.34], [-1.9, 8.06, 14.24], [-3.8, 4.03, 14.24], [-3.8, 5.37, 16.14], [-1.9, 6.71, 16.14], [-1.9, 8.06, 18.04], [-3.8, 9.4, 18.04], [-3.79, 5.35, 19.97], [-1.9, 6.72, 19.93], [-1.9, 8.11, 21.82], [-3.8, 9.4, 21.74], [-3.96, 5.65, 23.66], [-1.86, 6.68, 23.64], [1.9, 3.07, 7.09], [-3.8, 9.49, 6.53], [-3.8, 10.74, 8.47], [-5.7, 6.71, 8.57], [1.9, 2.7, 10.47], [0.0, 4.05, 10.42], [-3.8, 10.74, 12.34], [-5.7, 6.71, 12.34], [1.9, 2.69, 14.24], [-3.8, 9.4, 14.24], [0.0, 0.0, 16.14], [-5.7, 6.71, 16.14], [-5.7, 8.06, 18.04], [0.0, 4.03, 18.04], [-0.01, 0.04, 19.91], [-5.68, 6.7, 19.92], [-5.66, 8.01, 21.86], [0.0, 3.96, 21.75], [-7.42, 5.43, 23.56], [-5.78, 6.95, 23.84], [-1.9, 3.07, 7.09], [-0.0, 4.12, 6.53], [0.0, 5.37, 8.47], [-1.9, 1.34, 8.57], [-1.9, 2.7, 10.47], [-3.8, 4.05, 10.42], [-0.0, 5.37, 12.34], [1.9, 6.71, 12.34], [-1.9, 2.69, 14.24], [-0.0, 4.03, 14.24], [-0.0, 5.37, 16.14], [1.9, 6.71, 16.14], [-1.9, 2.69, 18.04], [-3.8, 4.03, 18.04], [-0.01, 5.39, 19.9], [-1.92, 1.38, 20.0], [-1.92, 2.68, 21.98], [-3.8, 4.07, 21.93], [0.07, 5.61, 23.25], [1.95, 6.65, 23.91], [1.02, 1.83, 44.3], [2.0, 5.16, 44.67], [-0.73, 3.08, 44.6], [-3.02, 6.76, 43.08], [-4.97, 4.01, 43.07], [2.91, 4.53, 43.39], [-1.41, 3.57, 43.08], [-3.09, 2.96, 42.97], [-6.76, 5.12, 43.53], [-1.4, 5.35, 42.98], [-4.68, 8.08, 43.51], [-0.44, 2.89, 41.73], [2.15, 5.07, 41.88], [-0.07, 6.65, 41.5], [-6.08, 6.88, 41.44], [-4.14, 5.49, 41.25], [-2.49, 8.35, 41.27], [-1.41, 1.45, 39.96], [0.59, 4.29, 39.96], [-3.24, 4.87, 39.86], [-3.3, 8.93, 39.83], [-4.98, 8.32, 39.8], [-1.57, 5.47, 39.9], [-7.08, 5.35, 39.82], [-3.24, 3.09, 39.89], [-2.42, 8.32, 38.41], [-4.08, 5.46, 38.41], [-6.1, 6.89, 38.25], [-0.4, 6.89, 38.25], [1.62, 5.46, 38.1], [-0.52, 2.95, 38.1], [-3.25, 6.89, 36.63], [-5.15, 4.2, 36.63], [2.45, 4.9, 36.63], [-1.36, 3.51, 36.63], [-3.03, 2.91, 36.63], [-7.26, 5.5, 36.63], [-1.32, 5.28, 36.63], [-5.18, 8.5, 36.63], [-0.52, 2.95, 35.16], [1.62, 5.46, 35.16], [-0.4, 6.89, 35.01], [-6.1, 6.89, 35.01], [-4.08, 5.46, 34.86], [-2.42, 8.32, 34.86], [-1.35, 1.52, 33.39], [0.55, 4.2, 33.39], [-3.24, 4.9, 33.39], [-3.25, 8.88, 33.39], [-4.93, 8.28, 33.39], [-1.57, 5.5, 33.39], [-7.01, 5.28, 33.39], [-3.29, 3.13, 33.39], [-2.42, 8.32, 31.92], [-4.08, 5.46, 31.92], [-6.1, 6.89, 31.77], [-0.4, 6.89, 31.77], [1.62, 5.46, 31.61], [-0.52, 2.95, 31.62], [-3.26, 6.98, 30.11], [-5.25, 4.16, 30.08], [2.45, 4.93, 30.14], [-1.39, 3.54, 30.18], [-3.09, 3.01, 30.23], [-7.24, 5.48, 30.16], [-1.39, 5.32, 30.15], [-5.13, 8.51, 30.07], [-0.61, 2.93, 28.73], [1.56, 5.61, 28.78], [-0.67, 6.97, 28.76], [-6.05, 6.97, 28.52], [-4.0, 5.47, 28.36], [-2.37, 8.37, 27.49], [-1.6, 1.39, 26.46], [0.47, 4.3, 26.91], [-3.16, 4.66, 27.02], [-3.61, 9.32, 26.64], [-5.23, 8.65, 26.95], [-1.48, 5.25, 26.89], [-7.34, 5.63, 27.17], [-3.19, 2.89, 27.24], [-3.34, 9.35, 24.89], [-3.99, 4.93, 25.5], [-0.86, 7.45, 25.66]], "relaxed_positions_A": [[-1.9, 8.44, 7.09], [-3.8, 4.12, 6.53], [-3.8, 5.37, 8.47], [-1.9, 6.71, 8.57], [-1.9, 8.07, 10.47], [-3.8, 9.42, 10.42], [-3.8, 5.37, 12.34], [-1.9, 6.71, 12.34], [-1.9, 8.06, 14.24], [-3.8, 4.03, 14.24], [-3.8, 5.37, 16.14], [-1.9, 6.71, 16.14], [-1.9, 8.06, 18.04], [-3.8, 9.4, 18.04], [-3.78, 5.35, 19.96], [-1.9, 6.72, 19.94], [-1.89, 8.12, 21.82], [-3.8, 9.41, 21.74], [-3.95, 5.66, 23.65], [-1.86, 6.69, 23.65], [1.9, 3.07, 7.09], [-3.8, 9.49, 6.53], [-3.8, 10.74, 8.47], [-5.7, 6.71, 8.57], [1.9, 2.7, 10.47], [0.0, 4.05, 10.42], [-3.8, 10.74, 12.34], [-5.7, 6.71, 12.34], [1.9, 2.69, 14.24], [-3.8, 9.4, 14.24], [0.0, 0.0, 16.14], [-5.7, 6.71, 16.14], [-5.7, 8.06, 18.04], [0.0, 4.03, 18.04], [-0.01, 0.04, 19.9], [-5.68, 6.71, 19.92], [-5.66, 8.01, 21.86], [0.01, 3.97, 21.76], [-7.42, 5.44, 23.56], [-5.77, 6.96, 23.86], [-1.9, 3.07, 7.09], [-0.0, 4.12, 6.53], [0.0, 5.37, 8.47], [-1.9, 1.34, 8.57], [-1.9, 2.7, 10.47], [-3.8, 4.05, 10.42], [0.0, 5.37, 12.34], [1.9, 6.71, 12.34], [-1.9, 2.69, 14.24], [0.0, 4.03, 14.24], [0.0, 5.37, 16.14], [1.9, 6.71, 16.14], [-1.9, 2.69, 18.04], [-3.8, 4.03, 18.04], [-0.0, 5.39, 19.9], [-1.92, 1.38, 20.0], [-1.91, 2.69, 21.98], [-3.79, 4.07, 21.93], [0.08, 5.6, 23.29], [1.97, 6.66, 23.93], [1.0, 1.84, 44.27], [1.98, 5.17, 44.65], [-0.75, 3.09, 44.58], [-3.04, 6.77, 43.05], [-4.99, 4.02, 43.05], [2.89, 4.54, 43.37], [-1.43, 3.58, 43.06], [-3.11, 2.97, 42.95], [-6.78, 5.13, 43.5], [-1.42, 5.36, 42.96], [-4.7, 8.09, 43.48], [-0.46, 2.9, 41.7], [2.13, 5.08, 41.86], [-0.09, 6.66, 41.47], [-6.1, 6.89, 41.42], [-4.16, 5.5, 41.22], [-2.52, 8.36, 41.25], [-1.43, 1.46, 39.94], [0.57, 4.3, 39.93], [-3.27, 4.88, 39.83], [-3.32, 8.94, 39.8], [-5.0, 8.33, 39.78], [-1.59, 5.48, 39.87], [-7.1, 5.36, 39.79], [-3.26, 3.1, 39.86], [-2.44, 8.33, 38.38], [-4.1, 5.47, 38.38], [-6.12, 6.9, 38.23], [-0.42, 6.9, 38.23], [1.6, 5.47, 38.07], [-0.55, 2.96, 38.08], [-3.27, 6.9, 36.61], [-5.17, 4.21, 36.61], [2.43, 4.91, 36.61], [-1.38, 3.52, 36.61], [-3.06, 2.92, 36.6], [-7.28, 5.51, 36.61], [-1.34, 5.29, 36.61], [-5.2, 8.51, 36.61], [-0.54, 2.96, 35.14], [1.6, 5.47, 35.14], [-0.42, 6.9, 34.98], [-6.12, 6.9, 34.98], [-4.1, 5.47, 34.83], [-2.44, 8.33, 34.84], [-1.37, 1.53, 33.36], [0.53, 4.21, 33.36], [-3.27, 4.91, 33.36], [-3.28, 8.89, 33.36], [-4.95, 8.29, 33.36], [-1.59, 5.51, 33.37], [-7.03, 5.29, 33.36], [-3.31, 3.14, 33.36], [-2.44, 8.33, 31.9], [-4.1, 5.47, 31.9], [-6.12, 6.9, 31.74], [-0.42, 6.9, 31.74], [1.6, 5.47, 31.59], [-0.55, 2.96, 31.59], [-3.28, 6.99, 30.09], [-5.25, 4.19, 30.04], [2.43, 4.93, 30.11], [-1.41, 3.54, 30.15], [-3.11, 3.0, 30.21], [-7.27, 5.48, 30.16], [-1.41, 5.33, 30.13], [-5.16, 8.52, 30.07], [-0.61, 2.93, 28.72], [1.53, 5.6, 28.75], [-0.67, 6.95, 28.73], [-6.06, 6.98, 28.52], [-4.0, 5.48, 28.36], [-2.33, 8.35, 27.48], [-1.6, 1.36, 26.46], [0.47, 4.26, 26.89], [-3.17, 4.66, 27.02], [-3.58, 9.31, 26.65], [-5.19, 8.63, 26.99], [-1.49, 5.22, 26.9], [-7.33, 5.61, 27.21], [-3.18, 2.89, 27.25], [-3.34, 9.36, 24.9], [-4.0, 4.95, 25.5], [-0.85, 7.4, 25.69]], "largest_force_eV_per_A": 0.028}, "notes_on_the_results": {"warnings": ["Ag₂MoO₄'s bare levels, and so the dipole, are those of its partly filled plane, and may be far from a real surface's. So may the line-up, where the crystals hardly bond.", "The joined cell has rearranged, moving an atom of O in Ag₂MoO₄ by 1.5 Å, and another search could end elsewhere.", "Alone, the slab of Ag₂MoO₄ has rearranged, moving an atom of O by 1.2 Å. Its bare levels are that slab's, and the work is measured against it."]}, "run_times": ["structure search with the learned potential PET-MAD and D3 (144 atoms): 465 s on 16 vCPUs (AMD EPYC).", "r²SCAN+rVV10 potentials and edges of a bulk crystal in our DFT code, 2 runs (2 to 14 atoms): 4 to 8 s each on 16 vCPUs (AMD EPYC, Intel Xeon).", "HSE06 band edges of a bulk crystal in our DFT code, 2 runs (2 to 14 atoms): 9 to 13 s each on 16 vCPUs (AMD EPYC, Intel Xeon).", "r²SCAN+rVV10 relaxation of a slab in our DFT code, 3 runs (60 to 144 atoms): 45 to 454 s each on 16 vCPUs (AMD EPYC, Intel Xeon).", "r²SCAN+rVV10 single point of a slab in our DFT code, 3 runs (60 to 144 atoms): 21 to 109 s each on 16 vCPUs (AMD EPYC)."]}